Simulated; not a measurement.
{"formula": "Y3Pd5Al", "space_group": "Imma", "property": "orbital make-up of the electronic states", "method": {"name": "r²SCAN, with Löwdin's projections of the states", "program": "our DFT code", "known_error": "In our tests on 61 crystals, our DFT code and VASP agreed within 0.05 eV on a centre and 1 point on a share nine times in ten, but another choice of orbitals often changes a share by 10 to 60% of itself, and typically moves a centre by 0.1 eV, or by 0.3 for an early metal's d and 0.7 for a metal's p."}, "notes": ["Our DFT code projects the states on free atoms' orbitals, made orthogonal by Löwdin's method, and our own script averages over energy, so counts and shares are approximate.", "A shell's centre is the mean energy of the middle 80% of its filled states, over all its element's atoms, and its marks are the means around their 10% and 90% points. Its count includes its share of the bonds, so a formally empty shell has one too.", "Energies are from the Fermi level, and states are counted down to −12 eV, or −17 for Y 4d and Al 3p. A shell may have gaps between its marks, so its centre is a mean and needn't be a level. Weight in a distant band can pull a mark far out, and the centre too.", "Densities of states are of both spins, and are converged to about 5%, except beside narrow peaks and in dips. Those at the Fermi level are averaged over about 0.1 eV, so beside a steep edge they take in its tail.", "The rest of the states lies in shells that aren't named, such as most elements' outer s, or in no orbital, as between the atoms. Most metals' empty p shells aren't projected on, so their neighbours' counts and shares take in part of that weight.", "The d shell of Y is wide enough to take in part of the neighbours' states, so its weight in the filled states and at the Fermi level can be too high."], "structure": {"cell": {"a": 7.115, "b": 12.932, "c": 7.554}, "sites": [["Y", "4e", 0, 0.25, 0.623], ["Y", "8h", 0, 0.0511, 0.2741], ["Pd", "4c", 0.25, 0.25, 0.25], ["Pd", "16j", 0.2095, 0.1025, 0.9353], ["Al", "4e", 0, 0.25, 0.0225]], "relaxed_in": "r²SCAN", "starting_structure": "a guess, made by putting other elements into another crystal's structure, and relaxing or resizing it with learned potentials"}, "values": {"filled_shells": {"Y 4d": {"electrons_per_atom": 1.9, "centre_eV": -2.49, "lower_mark_eV": -4.6, "upper_mark_eV": -0.3}, "Pd 4d": {"electrons_per_atom": 9.3, "centre_eV": -3.3, "lower_mark_eV": -4.4, "upper_mark_eV": -2.0}, "Al 3p": {"electrons_per_atom": 2.2, "centre_eV": -3.14, "lower_mark_eV": -5.1, "upper_mark_eV": -0.4}}, "states_at_the_fermi_level_per_eV_per_atom": 0.54, "mean_states_per_eV_per_atom_in_ranges_from_the_fermi_level": {"−1.5 to 0 eV": 0.45, "−0.3 to 0 eV": 0.49, "0 to 0.3 eV": 0.57, "0 to 1.5 eV": 0.6}, "shares_at_the_fermi_level_percent": {"Y 4d": 47, "Pd 4d": 16, "Al 3p": 12, "the rest": 24}, "states_at_the_fermi_level_per_eV_per_atom_of_its_element": {"Y 4d": 0.77, "Pd 4d": 0.15, "Al 3p": 0.59}}, "ground_state": {"method": "r²SCAN", "program": "our DFT code", "energy_above_hull_meV_per_atom": 2, "magnetic_order": "none"}, "notes_on_the_results": {"notes": ["Within 1.5 eV of the Fermi level the density of states, per eV and atom and averaged over about 0.1 eV, is highest (0.69) at +0.90 eV. Within 1.5 eV of the Fermi level it is lowest (0.37) at −0.45 eV."]}, "run_times": {"this_property": ["Our DFT code, r²SCAN single point with density of states (18 atoms, 6×6×6 k-mesh, 11×11×11 k-mesh for the density of states): 1.7 min on 16 vCPUs (Intel Xeon)."]}}